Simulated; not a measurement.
{"material": "I4/m Zr₅Te₄(100) on Pm-3m Ca₃PN(110)", "family": "metals on semiconductors and insulators", "design": {"substrate": "Ca3PN", "film": "Zr5Te4", "fit": 1}, "method": "One abrupt interface between two stoichiometric slabs in vacuum, at 0 K, with the film strained to the substrate. Indices are on the axes of each space group's standard setting. Each crystal was relaxed beforehand in r²SCAN+rVV10 in VASP. The learned potential PET-MAD ranked its faces and endings, and with D3 chose the arrangement, and but for magnetic metals and some other magnets set the film's thinning and inner displacements and each slab's far face, which DFT holds as they are. r²SCAN+rVV10 in our DFT code (PAW, 480 eV, dipole correction) relaxed up to 6 Å on each side of the interface, and the same atoms of each slab alone, for up to three pairs of endings. The values are those of the pair with the highest work of separation less the cost of its two cuts, which is the potential's less what the bare slabs gain in DFT. Band edges are those of the unstrained bulk crystals in HSE06, plus any spin–orbit shift from r²SCAN in VASP, lined up by the atoms' potentials in each slab's middle, and followed to the interface along any field there.", "check_against_measurements": {"summary": "The barriers were compared with published measurements on 249 pairs, whatever face was measured and with a pair's two barriers related by its measured gap, and were 0.45 eV off for electrons and 0.53 for holes (root mean square), with the largest misses on wide gaps. Their differences between two substrates under one metal beat predicting none, though for electrons only narrowly without the gaps of over 5 eV, but those between two metals on one substrate didn't: they were 0.44 eV off against 0.38, though 70% of those measured at 0.2 eV or more had the right sign. The works were compared with those of 62 pairs, mostly from liquid drops on ceramics or glass and then raised by 28% (the median by which the solid metals' calculated surface energies exceed their liquids' measured surface tensions), and were 0.76 J/m² too high on average, most of all on nitrides, SiC and diamond, and their differences were worse than predicting none (1.04 against 0.54 J/m²). The dipole is unchecked. Where two metals' barriers were calculated to differ by 0.65 eV or more, the measured difference was typically a third of that, so a ranking of metals is the calculation's, and may not hold in real contacts. The 25 electron barriers that were calculated at 0.6 eV or less, with 1.5 eV or more for holes, were 0.5 eV too low on average. About a fifth of the library was added after this comparison: most of its magnets, ordered alloys and semimetals, every crystal of over 24 atoms, and those with Pr, Nd or a noble gas. Eleven electron barriers with those metals, seven of them Cr's, were then 0.77 eV off, or 0.43 without Cr on BN, which was 2.2 eV too low. Three more were stopped unfinished.", "properties": {"electron barrier": {"bar": "missed, with an error in a change of substrate of 0.63 eV, against a bar of 0.40 and 1.31 for predicting no change", "least_change_taken_as_resolved": "0.65 eV"}, "hole barrier": {"bar": "missed, with an error in a change of substrate of 0.80 eV, against a bar of 0.40 and 1.71 for predicting no change", "least_change_taken_as_resolved": "0.8 eV"}}, "failed": {"a barrier's change between two metals on one substrate": "an error of 0.44 eV, against a bar of 0.40 and 0.38 for predicting no change", "work of separation": "an error in a change of 1.04 J/m², against a bar of 0.45 and 0.54 for predicting no change"}}, "known_limit": "Against measurements of liquid metals on crystals with a gap, this method's works of separation did worse than predicting no change. They are those of ideal, clean faces, and can be many times the measured ones, above all on diamond, SiC and nitrides.", "warnings": ["Nothing tests how far the two crystals would react in time, or whether this interface could be grown. Other faces, endings or oxygen contents can give very different values."], "caution": "Some of these results are doubtful; see the notes after them.", "substrate": {"formula": "Ca3PN", "space_group": "Pm-3m", "lattice_lengths_A": [4.697, 4.697, 4.697], "face": "(110)", "cells_in_the_ending": 1, "outer_planes_before_relaxing": "Ca, CaPN at 1.7 Å (the cut goes through a plane of Ca₂, and leaves it partly filled, with Ca)", "on_the_relaxed_bare_face": "each element's outermost atom lies at a depth of 0.0 Å for Ca, 1.0 Å for N and 1.3 Å for P", "hse06_gap_eV": 1.62, "r2scan_rvv10_gap_without_spin_orbit_coupling_eV": 1.11, "spin_orbit_coupling_included": false, "bare_ionisation_energy_eV": 2.18, "bare_electron_affinity_eV": 0.56}, "film": {"formula": "Zr5Te4", "space_group": "I4/m", "lattice_lengths_A": [10.804, 10.804, 3.87], "face": "(100)", "cells_in_the_ending": 1, "outer_planes_before_relaxing": "Te, Zr at 1.0 Å, Zr at 1.6 Å, Te at 2.5 Å", "on_the_relaxed_bare_face": "each element's outermost atom lies at a depth of 0.0 Å for Te and 1.1 Å for Zr", "note": "The lattice lengths are the unstrained crystal's, and the bare levels the strained film's.", "bare_work_function_eV": 3.48}, "fit": "3 cells of Zr₅Te₄(100) on 4 of Ca₃PN(110), with [001] along [1-12], in 124.8 Å² and 221 atoms; the film is strained by +0.4% and −0.9% in the plane and +0.2% along its normal", "values": {"electron_barrier_eV": 1.58, "hole_barrier_eV": 0.04, "work_of_separation_J_per_m2": 0.38, "shortest_distance_across_A": 3.01, "interface_dipole_eV": 1.34}, "standard_errors": {"electron_barrier_eV": 0.2, "hole_barrier_eV": 0.2, "interface_dipole_eV": 0.2}, "definitions": {"electron_barrier_eV": "The substrate's conduction edge less the Fermi level.", "hole_barrier_eV": "The Fermi level less the substrate's valence edge.", "work_of_separation_J_per_m2": "The energy to part the interface into two relaxed slabs, with the film still strained.", "shortest_distance_across_A": "The shortest distance between an atom of the substrate and one of the film.", "interface_dipole_eV": "How far joining raises the film's levels against the substrate's, from where a common vacuum level puts them.", "standard_errors": "Rough allowances for tied endings, a field in a slab, charge in r²SCAN's bands or a semimetal's gap on the k-mesh. They aren't statistical, and leave out the method's own error."}, "search": ["the learned potential PET-MAD, with D3's dispersion, relaxed 32 placings, and has a work of separation of 0.47 J/m² for this one", "Ca₃PN ends, before relaxing and in one cell of its face, in Ca, CaPN at 1.7 Å (the cut goes through a plane of Ca₂, and leaves it partly filled, with Ca)", "Zr₅Te₄ ends, before relaxing and in one cell of its face, in Te, Zr at 1.0 Å, Zr at 1.6 Å, Te at 2.5 Å"], "other_endings": [], "bonding": "shortest distance across 3.01 Å (Te–Ca, the film's atom first); contacts within 1.17 times their covalent radii and 0.7 Å of both atoms' shortest: Te–Ca 4.0 per nm² at 3.01–3.39 Å, Zr–Ca 0.8 per nm² at 3.51 Å", "structure": {"cell_A": [[9.395, 6.643, 0.0], [-9.395, 6.643, 0.0], [0.0, 0.0, 56.0]], "symbols": "Ca Ca P N Ca Ca Ca P N Ca Ca Ca P N Ca Ca Ca P N Ca Ca Ca P N Ca Ca Ca P N Ca Ca Ca P N Ca Ca Ca P N Ca Ca Ca P N Ca Ca Ca P N Ca Ca Ca P N Ca Ca Ca P N Ca Ca Ca P N Ca Ca Ca P N Ca Ca Ca P N Ca Ca Ca P N Ca Ca Ca P N Ca Ca Ca P N Ca Ca Ca P N Ca Ca Ca P N Ca Ca Ca P N Ca Ca Ca P N Ca Ca Ca P N Ca Ca Ca P N Ca Ca Ca P N Ca Ca Ca P N Ca Ca Ca P N Ca Ca Ca P N Ca Te Zr Zr Te Zr Te Zr Zr Te Te Zr Zr Te Zr Te Zr Zr Te Te Zr Zr Te Zr Te Zr Zr Te Te Zr Zr Te Zr Te Zr Zr Te Te Zr Zr Te Zr Te Zr Zr Te Te Zr Zr Te Zr Te Zr Zr Te Te Zr Zr Te Zr Te Zr Zr Te Te Zr Zr Te Zr Te Zr Zr Te Te Zr Zr Te Zr Te Zr Zr Te", "substrate_atoms": 140, "positions_from_the_learned_potential_A": [[7.04, 5.43, 7.39], [-4.7, 9.73, 8.42], [-4.7, 6.52, 8.73], [-2.35, 10.11, 8.45], [-2.35, 8.06, 9.91], [-2.35, 11.34, 10.41], [-4.7, 6.69, 11.81], [-4.7, 9.92, 11.87], [-2.35, 6.62, 11.8], [-2.35, 11.63, 13.46], [-2.35, 8.3, 13.46], [-4.7, 9.96, 15.12], [-4.7, 6.64, 15.12], [-2.35, 9.96, 15.12], [-2.35, 8.3, 16.78], [-2.35, 11.63, 16.78], [-4.7, 6.64, 18.44], [4.7, 3.32, 18.44], [-2.35, 6.64, 18.44], [-2.35, 11.63, 20.1], [-2.35, 8.3, 20.1], [4.7, 3.32, 21.76], [-4.7, 6.64, 21.76], [-2.35, 9.96, 21.76], [-2.35, 8.3, 23.42], [-2.35, 11.63, 23.42], [-4.71, 6.55, 25.14], [-4.7, 9.92, 24.93], [-2.34, 6.61, 25.07], [-2.26, 11.32, 26.47], [-2.36, 8.08, 26.93], [-4.63, 9.6, 28.77], [-4.71, 6.48, 28.14], [-2.28, 10.04, 28.38], [7.11, 5.43, 29.45], [2.34, 5.43, 7.39], [-0.0, 3.08, 8.42], [-0.01, 13.17, 8.73], [2.34, 3.47, 8.45], [-7.05, 8.06, 9.91], [2.35, 4.7, 10.41], [-0.0, 0.04, 11.81], [-0.01, 3.27, 11.87], [-7.05, 6.62, 11.8], [2.35, 4.98, 13.46], [2.35, 1.66, 13.46], [0.0, 3.32, 15.12], [0.0, 0.0, 15.12], [2.35, 3.32, 15.12], [2.35, 1.66, 16.78], [2.35, 4.98, 16.78], [0.0, 0.0, 18.44], [-0.0, 3.32, 18.44], [-7.05, 6.64, 18.44], [2.35, 4.98, 20.1], [2.35, 1.66, 20.1], [-0.0, 3.32, 21.76], [0.0, 0.0, 21.76], [2.35, 3.32, 21.76], [2.35, 1.66, 23.42], [2.35, 4.98, 23.42], [-0.01, 0.21, 25.06], [0.02, 3.33, 24.89], [-7.07, 6.62, 25.08], [2.44, 4.7, 26.57], [-6.98, 8.07, 27.0], [0.04, 3.06, 28.76], [-0.02, 0.06, 28.06], [2.42, 3.46, 28.56], [2.5, 5.45, 29.64], [-7.05, 5.43, 7.39], [-0.0, 9.73, 8.42], [-0.01, 6.52, 8.73], [2.34, 10.11, 8.45], [2.35, 8.06, 9.91], [2.35, 11.34, 10.41], [-0.0, 6.69, 11.81], [-0.01, 9.92, 11.87], [2.35, 6.62, 11.8], [2.35, 11.63, 13.46], [2.35, 8.3, 13.46], [-0.0, 9.96, 15.12], [0.0, 6.64, 15.12], [2.35, 9.96, 15.12], [2.35, 8.3, 16.78], [2.35, 11.63, 16.78], [0.0, 6.64, 18.44], [0.0, 9.96, 18.44], [2.35, 6.64, 18.44], [2.35, 11.63, 20.1], [2.35, 8.3, 20.1], [0.0, 9.96, 21.76], [0.0, 6.64, 21.76], [2.35, 9.96, 21.76], [2.35, 8.3, 23.42], [2.35, 11.63, 23.42], [0.02, 6.66, 25.06], [-0.04, 9.89, 24.83], [2.35, 6.61, 25.08], [2.03, 11.29, 26.45], [2.31, 8.03, 27.0], [-0.05, 9.38, 28.92], [0.02, 6.44, 28.21], [2.21, 10.02, 28.36], [-7.26, 5.37, 29.41], [-2.35, 5.43, 7.39], [4.69, 9.73, 8.42], [4.69, 6.52, 8.73], [-2.35, 3.47, 8.45], [7.05, 8.06, 9.91], [-2.35, 4.7, 10.41], [4.7, 6.69, 11.81], [4.69, 9.92, 11.87], [7.04, 6.62, 11.8], [-2.35, 4.98, 13.46], [7.05, 8.3, 13.46], [4.7, 9.96, 15.12], [4.7, 6.64, 15.12], [-2.35, 3.32, 15.12], [7.05, 8.3, 16.78], [-2.35, 4.98, 16.78], [4.7, 6.64, 18.44], [-4.7, 3.32, 18.44], [7.05, 6.64, 18.44], [-2.35, 4.98, 20.1], [-2.35, 1.66, 20.1], [-4.7, 3.32, 21.76], [4.7, 6.64, 21.76], [-2.35, 3.32, 21.76], [7.05, 8.3, 23.42], [-2.35, 4.98, 23.42], [4.71, 6.69, 25.11], [4.69, 9.94, 24.98], [7.05, 6.64, 25.07], [-2.2, 4.71, 26.52], [7.03, 8.1, 27.02], [4.64, 9.87, 28.38], [4.7, 6.55, 28.12], [-2.34, 3.48, 28.47], [-2.4, 5.46, 29.58], [-7.11, 7.95, 48.61], [-1.33, 9.75, 47.47], [3.1, 3.47, 46.83], [-1.87, 7.18, 46.21], [-3.63, 9.67, 45.52], [3.98, 5.56, 45.02], [-0.85, 9.06, 44.17], [3.39, 3.08, 43.51], [0.75, 6.82, 43.2], [-0.15, 11.4, 42.51], [3.46, 6.32, 42.24], [1.45, 9.14, 41.59], [2.83, 3.88, 40.73], [1.08, 6.34, 40.16], [-0.67, 8.8, 39.58], [3.84, 5.77, 38.73], [1.83, 8.58, 38.08], [-7.08, 7.93, 37.81], [1.41, 5.86, 37.12], [-1.21, 9.6, 36.82], [2.98, 3.61, 36.12], [-1.81, 7.11, 35.34], [-0.46, 11.86, 34.77], [3.98, 5.52, 34.1], [-0.96, 9.17, 33.52], [3.51, 2.97, 32.76], [-0.1, 11.26, 31.68], [-0.85, 12.38, 48.61], [-4.47, 7.53, 47.47], [-0.03, 1.26, 46.83], [-5.0, 4.97, 46.21], [-6.76, 7.45, 45.52], [0.84, 3.35, 45.02], [-3.98, 6.84, 44.17], [0.25, 0.86, 43.51], [-2.39, 4.6, 43.2], [-3.28, 9.18, 42.51], [0.33, 4.1, 42.24], [-1.68, 6.92, 41.59], [-0.3, 1.66, 40.73], [-2.05, 4.13, 40.16], [-3.8, 6.59, 39.58], [0.71, 3.55, 38.73], [-1.3, 6.36, 38.08], [-0.82, 12.36, 37.81], [-1.72, 3.65, 37.11], [-4.36, 7.4, 36.82], [-0.12, 1.41, 36.12], [-4.95, 4.91, 35.32], [-3.63, 9.66, 34.78], [0.89, 3.28, 34.02], [-4.06, 7.0, 33.54], [0.36, 0.67, 32.78], [-3.2, 9.11, 31.67], [-3.98, 10.17, 48.61], [1.8, 11.96, 47.47], [6.24, 5.69, 46.83], [1.26, 9.4, 46.21], [-0.49, 11.88, 45.52], [7.11, 7.78, 45.02], [2.29, 11.27, 44.17], [6.52, 5.29, 43.51], [3.88, 9.03, 43.2], [-6.42, 6.97, 42.51], [6.59, 8.53, 42.24], [-4.81, 4.71, 41.59], [5.96, 6.09, 40.73], [4.21, 8.56, 40.16], [2.46, 11.02, 39.58], [6.97, 7.98, 38.73], [-4.43, 4.15, 38.08], [-3.95, 10.14, 37.81], [4.55, 8.08, 37.11], [1.91, 11.82, 36.82], [6.14, 5.83, 36.14], [1.32, 9.33, 35.31], [-6.74, 7.47, 34.78], [7.17, 7.7, 34.09], [2.21, 11.44, 33.51], [6.59, 5.1, 32.9], [-6.32, 6.97, 31.77]], "relaxed_positions_A": [[7.04, 5.43, 7.39], [-4.7, 9.73, 8.42], [-4.7, 6.52, 8.73], [-2.35, 10.11, 8.45], [-2.35, 8.06, 9.91], [-2.35, 11.34, 10.41], [-4.7, 6.69, 11.81], [-4.7, 9.92, 11.87], [-2.35, 6.62, 11.8], [-2.35, 11.63, 13.46], [-2.35, 8.3, 13.46], [-4.7, 9.96, 15.12], [-4.7, 6.64, 15.12], [-2.35, 9.96, 15.12], [-2.35, 8.3, 16.78], [-2.35, 11.63, 16.78], [-4.7, 6.64, 18.44], [4.7, 3.32, 18.44], [-2.35, 6.64, 18.44], [-2.35, 11.63, 20.1], [-2.35, 8.3, 20.1], [4.7, 3.32, 21.76], [-4.7, 6.64, 21.76], [-2.35, 9.96, 21.76], [-2.35, 8.3, 23.42], [-2.35, 11.63, 23.42], [-4.71, 6.57, 25.15], [-4.68, 9.91, 25.0], [-2.34, 6.61, 25.09], [-2.22, 11.32, 26.49], [-2.36, 8.07, 26.96], [-4.63, 9.71, 28.65], [-4.7, 6.48, 28.17], [-2.27, 10.05, 28.41], [7.14, 5.45, 29.48], [2.34, 5.43, 7.39], [-0.0, 3.08, 8.42], [-0.01, 13.17, 8.73], [2.34, 3.47, 8.45], [-7.05, 8.06, 9.91], [2.35, 4.7, 10.41], [-0.0, 0.04, 11.81], [-0.01, 3.27, 11.87], [-7.05, 6.62, 11.8], [2.35, 4.98, 13.46], [2.35, 1.66, 13.46], [0.0, 3.32, 15.12], [0.0, 0.0, 15.12], [2.35, 3.32, 15.12], [2.35, 1.66, 16.78], [2.35, 4.98, 16.78], [0.0, 0.0, 18.44], [0.0, 3.32, 18.44], [-7.05, 6.64, 18.44], [2.35, 4.98, 20.1], [2.35, 1.66, 20.1], [0.0, 3.32, 21.76], [0.0, 0.0, 21.76], [2.35, 3.32, 21.76], [2.35, 1.66, 23.42], [2.35, 4.98, 23.42], [-0.01, 0.19, 25.07], [0.02, 3.32, 24.96], [-7.07, 6.61, 25.09], [2.42, 4.7, 26.55], [-6.98, 8.06, 27.0], [0.02, 3.09, 28.58], [-0.01, 0.03, 28.08], [2.4, 3.48, 28.54], [2.42, 5.47, 29.63], [-7.05, 5.43, 7.39], [-0.0, 9.73, 8.42], [-0.01, 6.52, 8.73], [2.34, 10.11, 8.45], [2.35, 8.06, 9.91], [2.35, 11.34, 10.41], [-0.0, 6.69, 11.81], [-0.01, 9.92, 11.87], [2.35, 6.62, 11.8], [2.35, 11.63, 13.46], [2.35, 8.3, 13.46], [0.0, 9.96, 15.12], [0.0, 6.64, 15.12], [2.35, 9.96, 15.12], [2.35, 8.3, 16.78], [2.35, 11.63, 16.78], [0.0, 6.64, 18.44], [0.0, 9.96, 18.44], [2.35, 6.64, 18.44], [2.35, 11.63, 20.1], [2.35, 8.3, 20.1], [0.0, 9.96, 21.76], [0.0, 6.64, 21.76], [2.35, 9.96, 21.76], [2.35, 8.3, 23.42], [2.35, 11.63, 23.42], [0.01, 6.67, 25.08], [-0.03, 9.89, 24.87], [2.36, 6.6, 25.1], [2.07, 11.29, 26.47], [2.34, 8.03, 27.01], [-0.02, 9.41, 28.89], [0.01, 6.46, 28.22], [2.24, 10.03, 28.39], [-7.21, 5.38, 29.44], [-2.35, 5.43, 7.39], [4.69, 9.73, 8.42], [4.69, 6.52, 8.73], [-2.35, 3.47, 8.45], [7.05, 8.06, 9.91], [-2.35, 4.7, 10.41], [4.7, 6.69, 11.81], [4.69, 9.92, 11.87], [7.04, 6.62, 11.8], [-2.35, 4.98, 13.46], [7.05, 8.3, 13.46], [4.7, 9.96, 15.12], [4.7, 6.64, 15.12], [-2.35, 3.32, 15.12], [7.05, 8.3, 16.78], [-2.35, 4.98, 16.78], [4.7, 6.64, 18.44], [-4.7, 3.32, 18.44], [7.05, 6.64, 18.44], [-2.35, 4.98, 20.1], [-2.35, 1.66, 20.1], [-4.7, 3.32, 21.76], [4.7, 6.64, 21.76], [-2.35, 3.32, 21.76], [7.05, 8.3, 23.42], [-2.35, 4.98, 23.42], [4.71, 6.66, 25.12], [4.69, 9.92, 25.01], [7.05, 6.63, 25.08], [-2.27, 4.71, 26.52], [7.01, 8.08, 27.03], [4.65, 9.86, 28.4], [4.7, 6.51, 28.17], [-2.36, 3.49, 28.46], [-2.38, 5.44, 29.6], [-7.11, 7.96, 48.64], [-1.34, 9.76, 47.5], [3.1, 3.48, 46.86], [-1.87, 7.19, 46.24], [-3.63, 9.68, 45.54], [3.97, 5.57, 45.04], [-0.85, 9.07, 44.2], [3.38, 3.09, 43.54], [0.74, 6.83, 43.22], [-0.16, 11.41, 42.53], [3.46, 6.33, 42.26], [1.45, 9.15, 41.61], [2.83, 3.89, 40.76], [1.08, 6.36, 40.18], [-0.68, 8.81, 39.6], [3.83, 5.78, 38.76], [1.83, 8.59, 38.1], [-7.09, 7.94, 37.83], [1.41, 5.88, 37.14], [-1.22, 9.6, 36.82], [2.98, 3.63, 36.18], [-1.82, 7.1, 35.35], [-0.45, 11.86, 34.81], [3.99, 5.52, 34.14], [-0.98, 9.15, 33.53], [3.51, 3.02, 32.77], [-0.09, 11.25, 31.73], [-0.85, 12.39, 48.64], [-4.47, 7.54, 47.5], [-0.03, 1.27, 46.86], [-5.0, 4.98, 46.24], [-6.76, 7.46, 45.54], [0.84, 3.36, 45.04], [-3.98, 6.86, 44.2], [0.25, 0.88, 43.54], [-2.39, 4.61, 43.22], [-3.29, 9.19, 42.53], [0.32, 4.12, 42.26], [-1.69, 6.93, 41.61], [-0.3, 1.67, 40.76], [-2.05, 4.14, 40.18], [-3.81, 6.6, 39.6], [0.7, 3.57, 38.76], [-1.3, 6.38, 38.1], [-0.82, 12.37, 37.83], [-1.72, 3.66, 37.14], [-4.35, 7.39, 36.84], [-0.12, 1.44, 36.19], [-4.94, 4.92, 35.34], [-3.62, 9.65, 34.81], [0.89, 3.27, 34.08], [-4.07, 7.02, 33.55], [0.29, 0.68, 32.79], [-3.23, 9.16, 31.69], [-3.98, 10.18, 48.64], [1.79, 11.97, 47.5], [6.23, 5.7, 46.86], [1.26, 9.41, 46.24], [-0.5, 11.89, 45.54], [7.1, 7.79, 45.04], [2.28, 11.28, 44.2], [6.51, 5.3, 43.54], [3.87, 9.04, 43.22], [-6.42, 6.98, 42.53], [6.59, 8.54, 42.26], [-4.82, 4.72, 41.61], [5.96, 6.1, 40.76], [4.21, 8.57, 40.18], [2.46, 11.03, 39.6], [6.97, 7.99, 38.76], [-4.43, 4.16, 38.1], [-3.95, 10.15, 37.83], [4.54, 8.09, 37.14], [1.91, 11.8, 36.82], [6.13, 5.85, 36.18], [1.32, 9.32, 35.32], [-6.75, 7.47, 34.82], [7.17, 7.72, 34.16], [2.22, 11.45, 33.53], [6.63, 5.13, 32.93], [-6.37, 7.03, 31.82]], "largest_force_eV_per_A": 0.049}, "notes_on_the_results": {"warnings": ["Alone, the slab of Ca₃PN has states deep in its gap, as a face that isn't fully reconstructed does. Its bare levels, the dipole and the work may therefore be far from a real surface's, and so may the line-up where the crystals hardly bond.", "The Fermi level has reached r²SCAN's own valence band, whose carriers hold it back, so the barriers are less sure. The edges are read just behind the relaxed atoms."]}, "run_times": ["structure search with the learned potential PET-MAD and D3 (221 atoms): 297 s on 16 vCPUs (AMD EPYC).", "r²SCAN+rVV10 potentials and edges of a bulk crystal in our DFT code (5 atoms): 4 s on 16 vCPUs (AMD EPYC).", "HSE06 band edges of a bulk crystal in our DFT code (5 atoms): 7 s on 16 vCPUs (AMD EPYC).", "r²SCAN+rVV10 relaxation of a slab in our DFT code, 3 runs (81 to 221 atoms): 126 to 1,712 s each on 16 vCPUs (Intel Xeon).", "r²SCAN+rVV10 single point of a slab in our DFT code (221 atoms): 1,150 s on 60 vCPUs (Intel Xeon).", "r²SCAN+rVV10 single point of a slab in our DFT code, 2 runs (81 to 140 atoms): 171 to 452 s each on 16 vCPUs (Intel Xeon)."]}